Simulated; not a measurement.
{"series": "Competing phases: perovskite ATiO₃ with 1 Sr for A and 1 Zr for Ti in 8 formula units, with its cations in a quasi-random order, stress-free", "what_changes": "A", "about": "These values are gathered from the members' own records, and the series may have further members that aren't given here. A pair of members is compared in the methods that have both. The methods disagree on it if two put it in opposite orders, each by more than any stated margin, and it's otherwise too close to tell if one is within that margin. Signs are counted likewise. A percentage is null where the mean size is within the margin. Agreement between methods doesn't show that they're right.", "quantities": [{"quantity": "its energy over the compounds into which it could split, in meV per formula unit", "methods_and_checks": ["DFT in VASP at 0 K, in small ordered cells, from structures that the learned potential PET-MAD proposed. Each functional has its own relaxations, but for HSE06, which is on the r²SCAN+rVV10 structures. For such cells it has no check against measurements. A doped cell is one arrangement in one shape of cell, either of which can decide the sign of a change."], "members": [{"member": "Ba", "r²SCAN+rVV10": -7.7, "PBEsol": 0.9, "LDA": 7.9, "HSE06": -13.0}, {"member": "Ca", "r²SCAN+rVV10": 64.7, "PBEsol": 58.4, "LDA": 65.0, "HSE06": 59.0}], "agreement": {"margin": 1.5, "all methods": {"on_each_member's_sign": {"agree": 1, "disagree": 1}, "on_each_pair's_order": {"agree": 1, "disagree": 0}}, "PBEsol against r²SCAN+rVV10": {"on_each_member's_sign": {"agree": 1, "disagree": 0, "too_close_to_tell": 1}, "on_each_pair's_order": {"agree": 1, "disagree": 0}, "mean_difference": 1.15, "mean_absolute_difference_as_percent_of_the_mean_size": 20.6, "mean_absolute_difference_in_changes_between_members_as_percent_of_their_mean_size": 20.6}, "LDA against r²SCAN+rVV10": {"on_each_member's_sign": {"agree": 1, "disagree": 1}, "on_each_pair's_order": {"agree": 1, "disagree": 0}, "mean_difference": 7.95, "mean_absolute_difference_as_percent_of_the_mean_size": 22.0, "mean_absolute_difference_in_changes_between_members_as_percent_of_their_mean_size": 21.1}, "HSE06 against r²SCAN+rVV10": {"on_each_member's_sign": {"agree": 2, "disagree": 0}, "on_each_pair's_order": {"agree": 1, "disagree": 0}, "mean_difference": -5.5, "mean_absolute_difference_as_percent_of_the_mean_size": 15.2, "mean_absolute_difference_in_changes_between_members_as_percent_of_their_mean_size": 0.6}}}]}